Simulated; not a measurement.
{"material": "F-43m InP(110) on Ia-3 Lu₂O₃(110)", "family": "junctions of semiconductors and insulators", "design": {"substrate": "Lu2O3", "film": "InP", "fit": 1}, "method": "One abrupt interface between two stoichiometric slabs in vacuum, at 0 K, with the film strained to the substrate. Indices are on the axes of each space group's standard setting. Each crystal was relaxed beforehand in r²SCAN+rVV10 in VASP. The learned potential PET-MAD ranked its faces and endings, and with D3 chose the arrangement, and but for magnetic metals and some other magnets set the film's thinning and inner displacements and each slab's far face, which DFT holds as they are. r²SCAN+rVV10 in our DFT code (PAW, 480 eV, dipole correction) relaxed up to 6 Å on each side of the interface, and the same atoms of each slab alone, for up to three pairs of endings. The values are those of the pair with the highest work of separation less the cost of its two cuts, which is the potential's less what the bare slabs gain in DFT. Band edges are those of the unstrained bulk crystals in HSE06, plus any spin–orbit shift from r²SCAN in VASP, lined up by the atoms' potentials in each slab's middle, and followed to the interface along any field there.", "check_against_measurements": {"summary": "The valence offsets were compared with published measurements on 103 pairs, whatever face was measured, and the conduction offsets on 40, many of them derived from measured gaps. They were 0.91 and 0.93 eV off (root mean square). Half of the valence offsets were within 0.38 eV, but 19 missed by over 1 eV, and the worst by 3.9 eV. Sorted afterwards, those with a face that is said to be made neutral by a partly filled plane, or with a warning of a field, did no better than predicting no change, and those with a gap of over 6 eV were about 1.2 eV off. The work and the dipole are unchecked. About a fifth of the library was added after this comparison: most of its magnets, ordered alloys and semimetals, every crystal of over 24 atoms, and those with Pr, Nd or a noble gas.", "properties": {"valence offset": {"bar": "missed, with a mean error in a change of 0.92 eV, against a bar of 0.35 and 1.76 for predicting no change", "least_change_taken_as_resolved": "0.95 eV"}, "conduction offset": {"bar": "missed, with a mean error in a change of 0.70 eV, against a bar of 0.35 and 1.42 for predicting no change", "least_change_taken_as_resolved": "0.95 eV"}}}, "warnings": ["The 4f electrons of Lu are held in the core, as for a trivalent atom, by pslibrary's PAW files with an added f projector that was set by agreement with VASP.", "Only those faces of Lu₂O₃ that have small cells were tried, so it may have one of lower energy.", "Nothing tests how far the two crystals would react in time, or whether this interface could be grown. Other faces, endings or oxygen contents can give very different values."], "caution": "Some of these results are doubtful; see the notes after them.", "substrate": {"formula": "Lu2O3", "space_group": "Ia-3", "face": "(110)", "cells_in_the_ending": 1, "outer_planes_before_relaxing": "Lu₃O₃, LuO₃ at 0.4 Å, LuO₃ at 1.8 Å, Lu₃O₂ at 2.2 Å", "on_the_relaxed_bare_face": "each element's outermost atom lies at a depth of 0.0 Å for O and 0.1 Å for Lu", "hse06_gap_eV": 5.72, "r2scan_rvv10_gap_without_spin_orbit_coupling_eV": 4.64, "spin_orbit_coupling_included": true, "bare_ionisation_energy_eV": 6.01, "bare_electron_affinity_eV": 0.29}, "film": {"formula": "InP", "space_group": "F-43m", "face": "(110)", "cells_in_the_ending": 1, "outer_planes_before_relaxing": "InP, InP at 2.1 Å", "on_the_relaxed_bare_face": "each element's outermost atom lies at a depth of 0.0 Å for P and 0.7 Å for In", "note": "The lattice lengths are the unstrained crystal's, and the bare levels the strained film's.", "hse06_gap_eV": 1.38, "r2scan_rvv10_gap_without_spin_orbit_coupling_eV": 1.06, "spin_orbit_coupling_included": true, "bare_ionisation_energy_eV": 5.62, "bare_electron_affinity_eV": 4.24}, "fit": "6 cells of InP(110) on 2 of Lu₂O₃(110), with [1-1-1] along [001], in 148.3 Å² and 332 atoms; the film is strained by +0.4% and +0.4% in the plane and −0.2% along its normal", "values": {"valence_offset_eV": 1.86, "conduction_offset_eV": -2.48, "work_of_separation_J_per_m2": 0.74, "shortest_distance_across_A": 2.2, "interface_dipole_eV": 1.48, "alignment": "straddling (type I), with the lower conduction edge in InP and the higher valence edge in InP"}, "standard_errors": {}, "definitions": {"valence_offset_eV": "The film's valence edge less the substrate's.", "conduction_offset_eV": "The film's conduction edge less the substrate's.", "work_of_separation_J_per_m2": "The energy to part the interface into two relaxed slabs, with the film still strained.", "shortest_distance_across_A": "The shortest distance between an atom of the substrate and one of the film.", "interface_dipole_eV": "How far joining raises the film's levels against the substrate's, from where a common vacuum level puts them."}, "search": ["the learned potential PET-MAD, with D3's dispersion, relaxed 64 placings of 2 pairs of endings, and has a work of separation of 0.80 J/m² for this one", "Lu₂O₃ ends, before relaxing and in one cell of its face, in Lu₃O₃, LuO₃ at 0.4 Å, LuO₃ at 1.8 Å, Lu₃O₂ at 2.2 Å", "InP ends, before relaxing and in one cell of its face, in InP, InP at 2.1 Å"], "other_endings": ["in the same DFT with Lu₂O₃ ending in LuO₃, Lu₃O₂ at 0.4 Å, O at 0.6 Å, Lu₃O₃ at 2.0 Å, which ranks 0.06 J/m² behind: valence offset +1.81 eV, conduction offset −2.52 eV, dipole +1.22 eV and work of separation 0.68 J/m², with a bare ionisation energy of 6.21 eV for Lu₂O₃ and In–O nearest across (its joined cell's furthest atom, of In, moved 0.79 Å)"], "bonding": "shortest distance across 2.20 Å (In–O, the film's atom first); contacts within 1.17 times their covalent radii and 0.7 Å of both atoms' shortest: In–O 3.4 per nm² at 2.20–2.40 Å, P–Lu 5.4 per nm² at 2.78–3.34 Å, In–Lu 1.3 per nm² at 3.32–3.56 Å", "structure": {"cell_A": [[5.912, 8.36, 0.0], [-11.824, 8.36, 0.0], [0.0, 0.0, 53.76]], "symbols": "O Lu O O Lu Lu O O Lu O Lu O O O Lu Lu O O O Lu O Lu O O Lu Lu O O Lu O Lu O O O Lu Lu O O O Lu O Lu O O Lu Lu O O Lu O Lu O O O Lu Lu O O O Lu O Lu O O Lu Lu O O Lu O Lu O O O Lu Lu O O O Lu O Lu O O Lu Lu O O Lu O Lu O O O Lu Lu O O O Lu O Lu O O Lu Lu O O Lu O Lu O O O Lu Lu O O O Lu O Lu O O Lu Lu O O Lu O Lu O O O Lu Lu O O O Lu O Lu O O Lu Lu O O Lu O Lu O O O Lu Lu O O O Lu O Lu O O Lu Lu O O Lu O Lu O O O Lu Lu O O O Lu O Lu O O Lu Lu O O Lu O Lu O O O Lu Lu O O O Lu In P In P In P In P In P In P In P In P In P In P In P In P In P In P In P In P In P In P In P In P In P In P In P In P In P In P In P In P In P In P In P In P In P In P In P In P In P In P In P In P In P In P In P In P In P In P In P In P In P In P In P In P In P In P In P In P In P In P In P In P In P In P In P In P In P In P", "substrate_atoms": 200, "positions_from_the_learned_potential_A": [[0.83, 4.13, 6.87], [-7.64, 8.57, 7.11], [-8.11, 10.65, 6.96], [-5.39, 14.08, 7.1], [1.49, 2.15, 7.28], [4.46, 6.32, 7.32], [2.37, 6.75, 7.12], [-3.62, 10.23, 7.47], [-1.2, 4.03, 7.46], [-9.64, 8.37, 7.5], [1.67, 5.17, 8.55], [5.08, 7.59, 8.83], [-6.75, 9.13, 8.89], [-7.91, 13.41, 8.86], [-7.57, 11.25, 8.96], [-1.66, 7.02, 8.88], [-5.45, 11.64, 9.12], [2.0, 3.0, 9.16], [-0.44, 5.22, 9.11], [-4.6, 9.59, 9.22], [-0.72, 8.26, 10.48], [4.23, 6.41, 10.6], [1.97, 6.21, 10.55], [-0.43, 2.23, 10.75], [-4.42, 12.55, 10.82], [-7.4, 8.36, 10.84], [-5.46, 14.49, 10.9], [-7.89, 10.52, 11.06], [-10.14, 10.32, 11.05], [-5.19, 8.43, 11.16], [-1.28, 7.18, 12.41], [-5.46, 11.49, 12.48], [-7.9, 13.77, 12.49], [-0.45, 5.08, 12.57], [1.67, 5.5, 12.65], [-4.24, 9.68, 12.65], [1.98, 3.36, 12.73], [0.83, 7.59, 12.8], [-10.99, 9.13, 12.81], [-7.59, 11.63, 12.89], [3.79, 8.36, 14.14], [-4.63, 12.68, 14.22], [-2.25, 6.5, 14.22], [-8.16, 10.13, 14.37], [4.43, 6.27, 14.46], [1.48, 2.09, 14.46], [-0.7, 2.41, 14.54], [2.25, 6.04, 14.69], [1.67, 8.22, 14.7], [-6.74, 12.55, 14.78], [-4.24, 9.27, 16.03], [2.12, 3.41, 16.1], [-0.83, 4.95, 16.11], [-10.85, 9.18, 16.19], [-1.67, 7.04, 16.27], [-7.59, 11.22, 16.27], [0.45, 7.46, 16.35], [4.94, 7.13, 16.42], [-6.36, 9.41, 16.43], [1.28, 5.36, 16.51], [-6.62, 12.45, 17.76], [1.28, 2.23, 17.84], [-3.93, 10.41, 17.84], [2.51, 6.41, 17.99], [-7.39, 8.36, 18.08], [-1.48, 4.18, 18.08], [-8.42, 10.31, 18.16], [-1.98, 6.31, 18.31], [-7.19, 14.49, 18.32], [0.7, 4.27, 18.4], [-7.2, 11.38, 19.68], [0.43, 7.3, 19.74], [-10.82, 9.54, 19.74], [-6.35, 9.26, 19.77], [-4.25, 9.71, 19.95], [1.69, 5.48, 19.91], [4.97, 7.54, 19.96], [-5.07, 11.8, 20.16], [-8.04, 13.34, 20.02], [-1.69, 7.48, 20.11], [0.98, 4.11, 21.48], [-7.54, 8.44, 21.43], [-8.22, 10.6, 21.42], [-5.19, 14.3, 21.74], [-10.35, 10.36, 21.75], [4.41, 6.34, 21.78], [2.24, 6.58, 21.84], [-3.7, 10.22, 22.1], [-1.23, 4.13, 21.99], [-9.64, 8.29, 22.11], [1.78, 5.02, 23.28], [5.14, 7.77, 23.31], [-6.49, 9.24, 23.05], [-7.87, 13.03, 22.94], [-7.62, 11.06, 23.43], [-1.67, 7.08, 23.44], [-5.49, 11.52, 24.1], [-9.8, 10.94, 23.83], [-0.27, 5.55, 23.62], [-4.63, 9.46, 23.81], [-2.13, 12.49, 6.87], [1.23, 8.57, 7.11], [0.76, 10.65, 6.96], [-2.43, 5.72, 7.1], [-1.47, 10.51, 7.28], [-4.41, 6.32, 7.32], [-6.49, 6.75, 7.12], [-0.66, 1.87, 7.47], [-4.16, 12.39, 7.46], [-0.77, 8.37, 7.5], [-7.2, 5.17, 8.55], [-3.79, 7.59, 8.83], [2.12, 9.13, 8.89], [-4.96, 5.05, 8.86], [1.3, 11.25, 8.96], [-4.62, 15.38, 8.88], [-2.5, 3.28, 9.12], [-0.96, 11.36, 9.16], [-3.39, 13.58, 9.11], [-1.64, 1.23, 9.22], [-9.59, 8.26, 10.48], [-4.64, 6.41, 10.6], [-6.9, 6.21, 10.55], [-3.39, 10.59, 10.75], [-1.47, 4.19, 10.82], [1.47, 8.36, 10.84], [-2.51, 6.13, 10.9], [0.98, 10.52, 11.06], [-1.27, 10.32, 11.05], [3.67, 8.43, 11.16], [-4.24, 15.54, 12.41], [-2.51, 3.13, 12.48], [-4.94, 5.41, 12.49], [-3.4, 13.44, 12.57], [-7.19, 5.5, 12.65], [-1.28, 1.32, 12.65], [-0.97, 11.72, 12.73], [-8.04, 7.59, 12.8], [-2.12, 9.13, 12.81], [-4.63, 3.27, 12.89], [-5.08, 8.36, 14.14], [-1.67, 4.32, 14.22], [-5.21, 14.86, 14.22], [0.7, 10.13, 14.37], [-4.43, 6.27, 14.46], [-1.48, 10.45, 14.46], [-3.66, 10.77, 14.54], [-6.62, 6.04, 14.69], [-7.19, 8.22, 14.7], [-3.79, 4.18, 14.78], [-1.28, 0.91, 16.03], [-0.83, 11.77, 16.1], [-3.79, 13.31, 16.11], [-1.98, 9.18, 16.19], [-4.63, 15.4, 16.27], [1.28, 11.22, 16.27], [-8.42, 7.46, 16.35], [-3.93, 7.13, 16.42], [2.51, 9.41, 16.43], [-7.59, 5.36, 16.51], [-3.66, 4.09, 17.76], [-1.67, 10.59, 17.84], [-0.97, 2.05, 17.84], [-6.36, 6.41, 17.99], [1.48, 8.36, 18.08], [-4.43, 12.54, 18.08], [0.45, 10.31, 18.16], [-4.94, 14.68, 18.31], [-4.24, 6.13, 18.32], [-2.25, 12.63, 18.4], [-4.21, 2.99, 19.68], [-8.42, 7.27, 19.71], [-2.01, 9.61, 19.76], [2.52, 9.26, 19.83], [-1.27, 1.33, 19.88], [-7.2, 5.47, 19.89], [-3.95, 7.53, 20.03], [-2.07, 3.48, 20.06], [-5.08, 4.93, 20.07], [-4.63, 15.77, 20.14], [-2.23, 12.59, 21.44], [1.28, 8.49, 21.5], [0.66, 10.69, 21.44], [-2.23, 6.03, 21.66], [-1.5, 10.5, 21.77], [-4.44, 6.2, 21.79], [-6.59, 6.53, 21.78], [-0.69, 1.91, 21.9], [-4.29, 12.39, 22.19], [-0.86, 8.41, 22.11], [-1.28, 13.43, 23.27], [-3.84, 7.46, 23.45], [2.18, 9.16, 23.28], [-4.99, 5.04, 23.71], [1.22, 11.19, 23.5], [-4.7, 15.41, 23.49], [-2.67, 3.31, 23.21], [-0.98, 11.37, 23.62], [-3.31, 13.68, 23.82], [-1.77, 1.3, 23.56], [-2.51, 13.88, 46.23], [-2.92, 8.77, 46.89], [-3.36, 10.02, 44.68], [-1.88, 12.09, 44.58], [-2.38, 13.51, 42.49], [-2.87, 8.63, 42.55], [-3.35, 10.01, 40.45], [-1.87, 12.09, 40.45], [-2.37, 13.49, 38.38], [-2.86, 8.61, 38.38], [-3.35, 10.01, 36.3], [-1.87, 12.09, 36.3], [-2.37, 13.49, 34.22], [-2.86, 8.61, 34.22], [-3.35, 10.01, 32.15], [-1.87, 12.09, 32.15], [-2.33, 13.49, 30.06], [-2.86, 8.61, 30.06], [-3.31, 9.96, 27.95], [-1.95, 12.13, 27.89], [-2.71, 13.84, 26.12], [-2.8, 8.5, 25.9], [3.4, 9.7, 46.23], [2.99, 4.59, 46.89], [2.55, 5.84, 44.68], [4.03, 7.91, 44.58], [3.53, 9.33, 42.49], [3.04, 4.45, 42.55], [2.56, 5.83, 40.45], [4.04, 7.91, 40.45], [3.54, 9.31, 38.38], [3.05, 4.43, 38.38], [2.56, 5.83, 36.3], [4.04, 7.91, 36.3], [3.54, 9.31, 34.22], [3.05, 4.43, 34.22], [2.56, 5.83, 32.15], [4.04, 7.91, 32.15], [3.46, 9.44, 30.25], [-8.72, 12.72, 30.14], [2.61, 5.71, 28.08], [4.03, 7.79, 28.4], [3.53, 9.5, 26.76], [3.1, 4.62, 25.9], [-6.46, 12.49, 46.23], [-6.86, 7.38, 46.89], [-7.3, 8.63, 44.68], [-5.82, 10.7, 44.58], [-6.32, 12.11, 42.49], [-6.81, 7.24, 42.55], [-7.3, 8.61, 40.45], [-5.82, 10.7, 40.45], [-6.31, 12.1, 38.38], [-6.8, 7.21, 38.38], [-7.3, 8.61, 36.3], [-5.82, 10.7, 36.3], [-6.31, 12.1, 34.22], [-6.8, 7.21, 34.22], [-7.3, 8.61, 32.15], [-5.82, 10.7, 32.15], [-6.26, 12.03, 30.02], [-6.78, 7.23, 30.01], [-7.23, 8.55, 27.84], [-5.76, 10.68, 27.87], [-6.17, 12.39, 26.0], [-6.95, 7.33, 25.59], [-0.54, 8.31, 46.23], [-0.95, 3.2, 46.89], [-1.39, 4.45, 44.68], [0.09, 6.52, 44.58], [-0.41, 7.93, 42.49], [-0.9, 3.06, 42.55], [-1.38, 4.43, 40.45], [0.1, 6.52, 40.45], [-0.4, 7.92, 38.38], [-0.89, 3.03, 38.38], [-1.38, 4.43, 36.3], [0.1, 6.52, 36.3], [-0.4, 7.92, 34.22], [-0.89, 3.03, 34.22], [-1.38, 4.43, 32.15], [0.1, 6.52, 32.15], [-0.42, 7.91, 30.11], [-0.9, 3.09, 30.02], [-1.48, 4.41, 27.86], [0.13, 6.39, 28.08], [-0.4, 8.2, 26.47], [-0.91, 2.92, 25.82], [1.43, 2.73, 46.23], [-4.89, 14.34, 46.89], [-5.33, 15.59, 44.68], [-9.76, 9.31, 44.58], [1.56, 2.36, 42.49], [-4.84, 14.21, 42.55], [-5.32, 15.58, 40.45], [-9.76, 9.3, 40.45], [1.57, 2.34, 38.38], [-4.83, 14.18, 38.38], [-5.32, 15.58, 36.3], [-9.76, 9.3, 36.3], [1.57, 2.34, 34.22], [-4.83, 14.18, 34.22], [-5.32, 15.58, 32.15], [-9.76, 9.3, 32.15], [1.58, 2.34, 30.06], [-4.79, 14.13, 30.15], [-5.3, 15.74, 28.28], [-9.67, 9.36, 27.95], [1.59, 2.59, 25.99], [-5.06, 14.6, 26.12], [-4.49, 6.92, 46.23], [1.02, 10.16, 46.89], [0.58, 11.41, 44.68], [-3.85, 5.13, 44.58], [-4.35, 6.54, 42.49], [1.07, 10.03, 42.55], [0.59, 11.4, 40.45], [-3.84, 5.12, 40.45], [-4.34, 6.52, 38.38], [1.08, 10.0, 38.38], [0.59, 11.4, 36.3], [-3.84, 5.12, 36.3], [-4.34, 6.52, 34.22], [1.08, 10.0, 34.22], [0.59, 11.4, 32.15], [-3.84, 5.12, 32.15], [-4.33, 6.5, 29.99], [1.0, 10.05, 30.05], [0.53, 11.54, 28.0], [-3.9, 5.21, 27.75], [-4.59, 6.37, 25.42], [1.19, 10.05, 26.07]], "relaxed_positions_A": [[0.83, 4.13, 6.87], [-7.64, 8.57, 7.11], [-8.11, 10.65, 6.96], [-5.39, 14.08, 7.1], [1.49, 2.15, 7.28], [4.46, 6.32, 7.32], [2.37, 6.75, 7.12], [-3.62, 10.23, 7.47], [-1.2, 4.03, 7.46], [-9.64, 8.37, 7.5], [1.67, 5.17, 8.55], [5.08, 7.59, 8.83], [-6.75, 9.13, 8.89], [-7.91, 13.41, 8.86], [-7.57, 11.25, 8.96], [-1.66, 7.02, 8.88], [-5.45, 11.64, 9.12], [2.0, 3.0, 9.16], [-0.44, 5.22, 9.11], [-4.6, 9.59, 9.22], [-0.72, 8.26, 10.48], [4.23, 6.41, 10.6], [1.97, 6.21, 10.55], [-0.43, 2.23, 10.75], [-4.42, 12.55, 10.82], [-7.4, 8.36, 10.84], [-5.46, 14.49, 10.9], [-7.89, 10.52, 11.06], [-10.14, 10.32, 11.05], [-5.19, 8.43, 11.16], [-1.28, 7.18, 12.41], [-5.46, 11.49, 12.48], [-7.9, 13.77, 12.49], [-0.45, 5.08, 12.57], [1.67, 5.5, 12.65], [-4.24, 9.68, 12.65], [1.98, 3.36, 12.73], [0.83, 7.59, 12.8], [-10.99, 9.13, 12.81], [-7.59, 11.63, 12.89], [3.79, 8.36, 14.14], [-4.63, 12.68, 14.22], [-2.25, 6.5, 14.22], [-8.16, 10.13, 14.37], [4.43, 6.27, 14.46], [1.48, 2.09, 14.46], [-0.7, 2.41, 14.54], [2.25, 6.04, 14.69], [1.67, 8.22, 14.7], [-6.74, 12.55, 14.78], [-4.24, 9.27, 16.03], [2.12, 3.41, 16.1], [-0.83, 4.95, 16.11], [-10.85, 9.18, 16.19], [-1.67, 7.04, 16.27], [-7.59, 11.22, 16.27], [0.45, 7.46, 16.35], [4.94, 7.13, 16.42], [-6.36, 9.41, 16.43], [1.28, 5.36, 16.51], [-6.62, 12.45, 17.76], [1.28, 2.23, 17.84], [-3.93, 10.41, 17.84], [2.51, 6.41, 17.99], [-7.39, 8.36, 18.08], [-1.48, 4.18, 18.08], [-8.42, 10.31, 18.16], [-1.98, 6.31, 18.31], [-7.19, 14.49, 18.32], [0.7, 4.27, 18.4], [-7.19, 11.38, 19.64], [0.43, 7.31, 19.72], [-10.83, 9.54, 19.72], [-6.35, 9.27, 19.75], [-4.26, 9.72, 19.92], [1.7, 5.5, 19.89], [4.97, 7.54, 19.94], [-5.06, 11.8, 20.12], [-8.03, 13.34, 20.0], [-1.69, 7.49, 20.09], [0.99, 4.12, 21.44], [-7.55, 8.46, 21.4], [-8.22, 10.6, 21.37], [-5.19, 14.3, 21.7], [-10.34, 10.38, 21.7], [4.41, 6.33, 21.73], [2.25, 6.6, 21.78], [-3.7, 10.25, 22.04], [-1.23, 4.13, 21.93], [-9.65, 8.31, 22.06], [1.78, 5.04, 23.21], [5.15, 7.77, 23.23], [-6.51, 9.25, 23.02], [-7.9, 13.06, 22.92], [-7.62, 11.08, 23.35], [-1.69, 7.06, 23.36], [-5.49, 11.55, 24.01], [-9.78, 10.96, 23.76], [-0.28, 5.55, 23.52], [-4.64, 9.48, 23.72], [-2.13, 12.49, 6.87], [1.23, 8.57, 7.11], [0.76, 10.65, 6.96], [-2.43, 5.72, 7.1], [-1.47, 10.51, 7.28], [-4.41, 6.32, 7.32], [-6.49, 6.75, 7.12], [-0.66, 1.87, 7.47], [-4.16, 12.39, 7.46], [-0.77, 8.37, 7.5], [-7.2, 5.17, 8.55], [-3.79, 7.59, 8.83], [2.12, 9.13, 8.89], [-4.96, 5.05, 8.86], [1.3, 11.25, 8.96], [-4.62, 15.38, 8.88], [-2.5, 3.28, 9.12], [-0.96, 11.36, 9.16], [-3.39, 13.58, 9.11], [-1.64, 1.23, 9.22], [-9.59, 8.26, 10.48], [-4.64, 6.41, 10.6], [-6.9, 6.21, 10.55], [-3.39, 10.59, 10.75], [-1.47, 4.19, 10.82], [1.47, 8.36, 10.84], [-2.51, 6.13, 10.9], [0.98, 10.52, 11.06], [-1.27, 10.32, 11.05], [3.67, 8.43, 11.16], [-4.24, 15.54, 12.41], [-2.51, 3.13, 12.48], [-4.94, 5.41, 12.49], [-3.4, 13.44, 12.57], [-7.19, 5.5, 12.65], [-1.28, 1.32, 12.65], [-0.97, 11.72, 12.73], [-8.04, 7.59, 12.8], [-2.12, 9.13, 12.81], [-4.63, 3.27, 12.89], [-5.08, 8.36, 14.14], [-1.67, 4.32, 14.22], [-5.21, 14.86, 14.22], [0.7, 10.13, 14.37], [-4.43, 6.27, 14.46], [-1.48, 10.45, 14.46], [-3.66, 10.77, 14.54], [-6.62, 6.04, 14.69], [-7.19, 8.22, 14.7], [-3.79, 4.18, 14.78], [-1.28, 0.91, 16.03], [-0.83, 11.77, 16.1], [-3.79, 13.31, 16.11], [-1.98, 9.18, 16.19], [-4.63, 15.4, 16.27], [1.28, 11.22, 16.27], [-8.42, 7.46, 16.35], [-3.93, 7.13, 16.42], [2.51, 9.41, 16.43], [-7.59, 5.36, 16.51], [-3.66, 4.09, 17.76], [-1.67, 10.59, 17.84], [-0.97, 2.05, 17.84], [-6.36, 6.41, 17.99], [1.48, 8.36, 18.08], [-4.43, 12.54, 18.08], [0.45, 10.31, 18.16], [-4.94, 14.68, 18.31], [-4.24, 6.13, 18.32], [-2.25, 12.63, 18.4], [-4.21, 2.99, 19.65], [-8.42, 7.29, 19.69], [-2.02, 9.61, 19.75], [2.52, 9.26, 19.8], [-1.27, 1.33, 19.86], [-7.2, 5.49, 19.87], [-3.94, 7.54, 19.99], [-2.08, 3.46, 20.02], [-5.07, 4.93, 20.05], [-4.63, 15.79, 20.12], [-2.21, 12.58, 21.4], [1.27, 8.5, 21.45], [0.64, 10.67, 21.39], [-2.25, 6.02, 21.6], [-1.49, 10.5, 21.74], [-4.45, 6.23, 21.72], [-6.59, 6.54, 21.73], [-0.67, 1.93, 21.85], [-4.26, 12.4, 22.13], [-0.87, 8.4, 22.05], [-1.26, 13.43, 23.2], [-3.84, 7.52, 23.33], [2.17, 9.19, 23.21], [-4.98, 5.06, 23.62], [1.24, 11.21, 23.42], [-4.7, 15.42, 23.42], [-2.64, 3.3, 23.16], [-0.94, 11.39, 23.55], [-3.3, 13.68, 23.75], [-1.78, 1.31, 23.49], [-2.51, 13.86, 46.2], [-2.92, 8.75, 46.85], [-3.36, 10.0, 44.65], [-1.87, 12.07, 44.55], [-2.37, 13.49, 42.46], [-2.87, 8.61, 42.52], [-3.35, 9.99, 40.42], [-1.87, 12.07, 40.42], [-2.36, 13.47, 38.35], [-2.85, 8.59, 38.34], [-3.35, 9.99, 36.27], [-1.87, 12.07, 36.27], [-2.36, 13.47, 34.19], [-2.85, 8.59, 34.19], [-3.35, 9.99, 32.12], [-1.87, 12.07, 32.12], [-2.32, 13.45, 30.0], [-2.87, 8.59, 30.03], [-3.32, 9.94, 27.9], [-1.96, 12.11, 27.82], [-2.75, 13.83, 26.04], [-2.8, 8.5, 25.81], [3.4, 9.68, 46.2], [3.0, 4.57, 46.85], [2.56, 5.82, 44.65], [4.04, 7.89, 44.55], [3.54, 9.31, 42.46], [3.05, 4.43, 42.52], [2.56, 5.81, 40.42], [4.04, 7.89, 40.42], [3.55, 9.29, 38.35], [3.06, 4.41, 38.34], [2.56, 5.81, 36.27], [4.04, 7.89, 36.27], [3.55, 9.29, 34.19], [3.06, 4.41, 34.19], [2.56, 5.81, 32.12], [4.04, 7.89, 32.12], [3.46, 9.42, 30.21], [-8.72, 12.7, 30.12], [2.6, 5.69, 28.05], [4.04, 7.77, 28.38], [3.51, 9.49, 26.75], [3.09, 4.64, 25.85], [-6.45, 12.47, 46.2], [-6.86, 7.36, 46.85], [-7.3, 8.61, 44.65], [-5.81, 10.68, 44.55], [-6.31, 12.09, 42.46], [-6.81, 7.22, 42.52], [-7.29, 8.59, 40.42], [-5.81, 10.68, 40.42], [-6.3, 12.08, 38.35], [-6.79, 7.19, 38.34], [-7.29, 8.59, 36.27], [-5.81, 10.68, 36.27], [-6.3, 12.08, 34.19], [-6.79, 7.19, 34.19], [-7.29, 8.59, 32.12], [-5.81, 10.68, 32.12], [-6.26, 12.0, 29.97], [-6.78, 7.21, 29.99], [-7.22, 8.51, 27.8], [-5.78, 10.66, 27.8], [-6.18, 12.4, 25.91], [-6.96, 7.32, 25.53], [-0.54, 8.29, 46.2], [-0.94, 3.18, 46.85], [-1.39, 4.43, 44.65], [0.1, 6.5, 44.55], [-0.4, 7.91, 42.46], [-0.9, 3.04, 42.52], [-1.38, 4.41, 40.42], [0.1, 6.5, 40.42], [-0.39, 7.9, 38.35], [-0.88, 3.01, 38.34], [-1.38, 4.41, 36.27], [0.1, 6.5, 36.27], [-0.39, 7.9, 34.19], [-0.88, 3.01, 34.19], [-1.38, 4.41, 32.12], [0.1, 6.5, 32.12], [-0.41, 7.89, 30.08], [-0.89, 3.07, 29.99], [-1.48, 4.38, 27.82], [0.13, 6.38, 28.04], [-0.4, 8.22, 26.47], [-0.91, 2.89, 25.77], [1.43, 2.71, 46.2], [-4.89, 14.32, 46.85], [-5.33, 15.57, 44.65], [-9.76, 9.29, 44.55], [1.57, 2.34, 42.46], [-4.84, 14.19, 42.52], [-5.32, 15.56, 40.42], [-9.75, 9.28, 40.42], [1.58, 2.32, 38.35], [-4.82, 14.16, 38.34], [-5.32, 15.56, 36.27], [-9.75, 9.28, 36.27], [1.58, 2.32, 34.19], [-4.82, 14.16, 34.19], [-5.32, 15.56, 32.12], [-9.75, 9.28, 32.12], [1.59, 2.31, 30.01], [-4.79, 14.11, 30.11], [-5.29, 15.72, 28.24], [-9.66, 9.35, 27.9], [1.6, 2.6, 25.92], [-5.09, 14.63, 26.05], [-4.48, 6.89, 46.2], [1.03, 10.14, 46.85], [0.59, 11.39, 44.65], [-3.84, 5.11, 44.55], [-4.34, 6.52, 42.46], [1.08, 10.01, 42.52], [0.59, 11.38, 40.42], [-3.84, 5.1, 40.42], [-4.33, 6.5, 38.35], [1.09, 9.98, 38.34], [0.59, 11.38, 36.27], [-3.84, 5.1, 36.27], [-4.33, 6.5, 34.19], [1.09, 9.98, 34.19], [0.59, 11.38, 32.12], [-3.84, 5.1, 32.12], [-4.32, 6.47, 29.94], [1.0, 10.04, 30.02], [0.53, 11.53, 27.96], [-3.9, 5.21, 27.7], [-4.57, 6.4, 25.33], [1.19, 10.05, 26.0]], "largest_force_eV_per_A": 0.071}, "notes_on_the_results": {"known_limit": "Where our DFT code holds a lanthanide's 4f shell in the core, it uses pslibrary's PAW files with an added f projector. That projector was set by agreement with VASP, so a repeat in VASP isn't wholly independent. Our DFT code often warns that a k-mesh, which is shifted off Γ, lacks the crystal's symmetry. For 107 bulk crystals with that warning, the HSE06 gaps were within 0.1 eV of VASP's. Its effect on the slabs is untested. "}, "run_times": ["structure search with the learned potential PET-MAD and D3 (332 atoms): 1,352 s on 16 vCPUs (AMD EPYC).", "r²SCAN+rVV10 potentials and edges of a bulk crystal in our DFT code (40 atoms): 13 s on 16 vCPUs (AMD EPYC).", "HSE06 band edges of a bulk crystal in our DFT code (40 atoms): 102 s on 60 vCPUs (AMD EPYC).", "r²SCAN+rVV10 potentials and edges of a bulk crystal in our DFT code (2 atoms): 13 s on 16 vCPUs (Intel Xeon).", "HSE06 band edges of a bulk crystal in our DFT code (2 atoms): 19 s on 16 vCPUs (Intel Xeon).", "r²SCAN+rVV10 relaxation of a slab in our DFT code, 3 runs (332 atoms): 4,717 to 5,554 s each on 60 vCPUs (AMD EPYC).", "r²SCAN+rVV10 single point of a slab in our DFT code, 2 runs (332 atoms): 1,152 to 1,431 s each on 60 vCPUs (AMD EPYC).", "r²SCAN+rVV10 relaxation of a slab in our DFT code, 2 runs (200 atoms): 2,308 to 2,636 s each on 16 vCPUs (AMD EPYC, Intel Xeon).", "r²SCAN+rVV10 single point of a slab in our DFT code, 2 runs (200 atoms): 460 to 716 s each on 16 vCPUs (AMD EPYC).", "r²SCAN+rVV10 relaxation of a slab in our DFT code (132 atoms): 122 s on 16 vCPUs (AMD EPYC).", "r²SCAN+rVV10 single point of a slab in our DFT code (132 atoms): 82 s on 16 vCPUs (AMD EPYC)."]}